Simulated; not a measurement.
{"material": "P-4m2 Ga₂AsP(112) [zincblende (110)] on I4mm BaSrTi₂O₆(100) [perovskite (110)]", "family": "junctions of semiconductors and insulators", "design": {"substrate": "BaSrTi2O6", "film": "Ga2AsP", "fit": 1}, "method": "One abrupt interface between two stoichiometric slabs in vacuum, at 0 K, with the film strained to the substrate. Indices are on the axes of each space group's standard setting. Each crystal was relaxed beforehand in r²SCAN+rVV10 in VASP. The learned potential PET-MAD ranked its faces and endings, and with D3 chose the arrangement, and but for magnetic metals and some other magnets set the film's thinning and inner displacements and each slab's far face, which DFT holds as they are. r²SCAN+rVV10 in our DFT code (PAW, 480 eV, dipole correction) relaxed up to 6 Å on each side of the interface, and the same atoms of each slab alone, for up to three pairs of endings. The values are those of the pair with the highest work of separation less the cost of its two cuts, which is the potential's less what the bare slabs gain in DFT. Band edges are those of the unstrained bulk crystals in HSE06, plus any spin–orbit shift from r²SCAN in VASP, lined up by the atoms' potentials in each slab's middle, and followed to the interface along any field there.", "check_against_measurements": {"summary": "The valence offsets were compared with published measurements on 103 pairs, whatever face was measured, and the conduction offsets on 40, many of them derived from measured gaps. They were 0.91 and 0.93 eV off (root mean square). Half of the valence offsets were within 0.38 eV, but 19 missed by over 1 eV, and the worst by 3.9 eV. Sorted afterwards, those with a face that is said to be made neutral by a partly filled plane, or with a warning of a field, did no better than predicting no change, and those with a gap of over 6 eV were about 1.2 eV off. The work and the dipole are unchecked. About a fifth of the library was added after this comparison: most of its magnets, ordered alloys and semimetals, every crystal of over 24 atoms, and those with Pr, Nd or a noble gas.", "properties": {"valence offset": {"bar": "missed, with a mean error in a change of 0.92 eV, against a bar of 0.35 and 1.76 for predicting no change", "least_change_taken_as_resolved": "0.95 eV"}, "conduction offset": {"bar": "missed, with a mean error in a change of 0.70 eV, against a bar of 0.35 and 1.42 for predicting no change", "least_change_taken_as_resolved": "0.95 eV"}}}, "known_limit": "Our DFT code often warns that a k-mesh, which is shifted off Γ, lacks the crystal's symmetry. For 107 bulk crystals with that warning, the HSE06 gaps were within 0.1 eV of VASP's. Its effect on the slabs is untested.", "warnings": ["BaSrTi₂O₆ is a small ordered cell, which stands for a crystal whose mixed atoms are usually disordered. Its gap and band edges may differ from a random one's by a few tenths of an eV.", "Ga₂AsP is a small ordered cell, which stands for a crystal whose mixed atoms are usually disordered. Its gap and band edges may differ from a random one's by a few tenths of an eV.", "Nothing tests how far the two crystals would react in time, or whether this interface could be grown. Other faces, endings or oxygen contents can give very different values."], "caution": "Some of these results are doubtful; see the notes after them.", "substrate": {"formula": "BaSrTi2O6", "space_group": "I4mm", "lattice_lengths_A": [5.577, 5.577, 7.928], "face": "(100)", "cells_in_the_ending": 1, "outer_planes_before_relaxing": "O₂, BaSrTi₂O₂ at 1.4 Å, O₄ at 2.8 Å (the cut goes through a plane of O₄, and leaves it partly filled, with O₂)", "on_the_relaxed_bare_face": "each element's outermost atom lies at a depth of 0.0 Å for O, 0.9 Å for Ba, 1.1 Å for Sr and 1.2 Å for Ti", "hse06_gap_eV": 3.31, "r2scan_rvv10_gap_without_spin_orbit_coupling_eV": 2.23, "spin_orbit_coupling_included": true, "bare_ionisation_energy_eV": 7.02, "bare_electron_affinity_eV": 3.72}, "film": {"formula": "Ga2AsP", "space_group": "P-4m2", "lattice_lengths_A": [3.912, 3.912, 5.561], "face": "(112)", "cells_in_the_ending": 1, "outer_planes_before_relaxing": "Ga₂AsP, Ga₂AsP at 2.0 Å", "on_the_relaxed_bare_face": "each element's outermost atom lies at a depth of 0.0 Å for As, 0.1 Å for P and 0.7 Å for Ga", "note": "The lattice lengths are the unstrained crystal's, and the bare levels the strained film's.", "hse06_gap_eV": 1.76, "r2scan_rvv10_gap_without_spin_orbit_coupling_eV": 1.45, "spin_orbit_coupling_included": true, "bare_ionisation_energy_eV": 5.4, "bare_electron_affinity_eV": 3.64}, "fit": "1 cell of Ga₂AsP(112) on 1 of BaSrTi₂O₆(100), with [1-10] along [010], in 44.2 Å² and 118 atoms; the film is strained by +1.1% and +0.8% in the plane and −0.4% along its normal", "values": {"valence_offset_eV": 3.21, "conduction_offset_eV": 1.66, "work_of_separation_J_per_m2": 1.17, "shortest_distance_across_A": 1.96, "interface_dipole_eV": 1.58, "alignment": "staggered (type II), with the lower conduction edge in BaSrTi₂O₆ and the higher valence edge in Ga₂AsP"}, "standard_errors": {"valence_offset_eV": 0.2, "conduction_offset_eV": 0.2, "interface_dipole_eV": 0.2}, "definitions": {"valence_offset_eV": "The film's valence edge less the substrate's.", "conduction_offset_eV": "The film's conduction edge less the substrate's.", "work_of_separation_J_per_m2": "The energy to part the interface into two relaxed slabs, with the film still strained.", "shortest_distance_across_A": "The shortest distance between an atom of the substrate and one of the film.", "interface_dipole_eV": "How far joining raises the film's levels against the substrate's, from where a common vacuum level puts them.", "standard_errors": "Rough allowances for tied endings, a field in a slab, charge in r²SCAN's bands or a semimetal's gap on the k-mesh. They aren't statistical, and leave out the method's own error."}, "search": ["the learned potential PET-MAD, with D3's dispersion, relaxed 32 placings, and has a work of separation of 1.23 J/m² for this one", "BaSrTi₂O₆ ends, before relaxing and in one cell of its face, in O₂, BaSrTi₂O₂ at 1.4 Å, O₄ at 2.8 Å (the cut goes through a plane of O₄, and leaves it partly filled, with O₂)", "Ga₂AsP ends, before relaxing and in one cell of its face, in Ga₂AsP, Ga₂AsP at 2.0 Å", "BaSrTi₂O₆'s indices are on its ordered cell's axes, and its (100) is the (110) face of its parent perovskite", "Ga₂AsP's indices are on its ordered cell's axes, and its (112) is the (110) face of its parent zincblende"], "other_endings": [], "bonding": "shortest distance across 1.96 Å (Ga–O, the film's atom first); contacts within 1.17 times their covalent radii and 0.7 Å of both atoms' shortest: Ga–O 4.5 per nm² at 1.96 Å, As–Sr 2.3 per nm² at 3.17 Å, P–Ba 2.3 per nm² at 3.19 Å", "structure": {"cell_A": [[5.577, 0.0, 0.0], [0.0, 7.928, 0.0], [0.0, 0.0, 56.0]], "symbols": "O O Ba Sr Ti Ti O O O O O O Ba Sr Ti Ti O O O O O O Ba Sr Ti Ti O O O O O O Ba Sr Ti Ti O O O O O O Ba Sr Ti Ti O O O O O O Ba Sr Ti Ti O O O O O O Ba Sr Ti Ti O O O O Ga As P Ga Ga As P Ga Ga As P Ga Ga As P Ga Ga As P Ga Ga As P Ga Ga As P Ga Ga As P Ga Ga As P Ga Ga As P Ga Ga As P Ga Ga As P Ga", "substrate_atoms": 70, "positions_from_the_learned_potential_A": [[1.21, 2.05, 6.77], [4.34, 5.78, 6.77], [5.57, 7.88, 7.7], [5.55, 3.92, 7.94], [3.04, 5.9, 7.94], [2.51, 1.96, 7.93], [2.77, 7.87, 7.82], [2.8, 3.89, 7.93], [4.06, 5.95, 9.43], [1.21, 5.86, 9.13], [1.5, 1.87, 9.42], [4.34, 1.91, 9.15], [2.77, 3.93, 10.7], [2.8, 7.92, 10.69], [5.52, 1.98, 10.66], [0.05, 5.98, 10.66], [5.57, 3.87, 10.65], [0.02, 7.84, 10.67], [1.4, 1.91, 12.06], [4.18, 1.91, 12.06], [4.19, 5.87, 12.07], [1.39, 5.87, 12.07], [0.0, 7.89, 13.46], [0.0, 3.95, 13.46], [2.79, 5.95, 13.46], [2.79, 1.98, 13.46], [2.79, 7.84, 13.46], [2.79, 3.88, 13.46], [4.19, 5.87, 14.85], [1.39, 5.87, 14.85], [1.4, 1.91, 14.86], [4.18, 1.91, 14.86], [2.79, 3.93, 16.25], [2.79, 7.92, 16.25], [0.0, 1.98, 16.25], [0.0, 5.95, 16.25], [0.0, 3.88, 16.25], [0.0, 7.84, 16.25], [1.4, 1.91, 17.64], [4.18, 1.91, 17.64], [4.19, 5.87, 17.65], [1.39, 5.87, 17.65], [0.0, 7.89, 19.04], [0.0, 3.95, 19.04], [2.79, 5.95, 19.04], [2.79, 1.98, 19.04], [2.79, 7.84, 19.04], [2.79, 3.88, 19.04], [4.18, 5.89, 20.43], [1.4, 5.9, 20.51], [1.41, 1.9, 20.52], [4.18, 1.9, 20.43], [2.76, 3.91, 21.77], [2.82, 7.88, 21.75], [0.02, 1.99, 21.83], [0.02, 5.96, 21.84], [5.52, 3.88, 21.8], [0.01, 7.85, 21.88], [1.11, 2.03, 23.45], [4.02, 1.88, 23.11], [4.02, 5.93, 23.12], [1.11, 5.82, 23.43], [5.46, 7.87, 24.87], [5.39, 3.89, 24.71], [2.81, 5.8, 24.44], [2.81, 1.84, 24.44], [2.6, 7.91, 24.4], [2.73, 3.94, 24.46], [3.93, 5.92, 25.9], [3.97, 1.98, 25.89], [5.54, 7.87, 48.56], [4.41, 1.98, 49.23], [4.45, 5.88, 49.11], [0.05, 3.95, 48.52], [3.18, 5.87, 47.1], [1.81, 7.9, 47.02], [1.81, 3.92, 46.98], [3.21, 1.99, 47.07], [0.37, 3.91, 45.07], [4.56, 5.93, 45.07], [4.57, 1.95, 45.08], [0.4, 0.01, 45.02], [3.19, 1.94, 43.15], [1.8, 3.94, 43.11], [1.81, 7.91, 43.11], [3.19, 5.95, 43.07], [0.4, 7.89, 41.19], [4.59, 1.97, 41.16], [4.6, 5.94, 41.16], [0.4, 3.98, 41.12], [3.19, 5.92, 39.24], [1.8, 0.0, 39.2], [1.81, 3.97, 39.2], [3.19, 2.01, 39.16], [0.4, 3.95, 37.29], [4.59, 5.96, 37.25], [4.6, 1.99, 37.25], [0.4, 0.04, 37.21], [3.19, 1.98, 35.33], [1.8, 3.99, 35.29], [1.81, 0.02, 35.29], [3.19, 5.99, 35.25], [0.4, 0.01, 33.38], [4.59, 2.01, 33.34], [4.6, 5.98, 33.34], [0.4, 4.02, 33.3], [3.19, 5.95, 31.41], [1.79, 0.03, 31.41], [1.8, 4.0, 31.4], [3.18, 2.04, 31.34], [0.42, 3.96, 29.45], [4.61, 5.97, 29.45], [4.6, 2.03, 29.45], [0.4, 0.08, 29.39], [3.09, 2.01, 27.61], [1.62, 3.97, 27.38], [1.75, 0.06, 27.51], [3.01, 5.98, 27.6]], "relaxed_positions_A": [[1.21, 2.05, 6.77], [4.34, 5.78, 6.77], [5.57, 7.88, 7.7], [5.55, 3.92, 7.94], [3.04, 5.9, 7.94], [2.51, 1.96, 7.93], [2.77, 7.87, 7.82], [2.8, 3.89, 7.93], [4.06, 5.95, 9.43], [1.21, 5.86, 9.13], [1.5, 1.87, 9.42], [4.34, 1.91, 9.15], [2.77, 3.93, 10.7], [2.8, 7.92, 10.69], [5.52, 1.98, 10.66], [0.05, 5.98, 10.66], [5.57, 3.87, 10.65], [0.02, 7.84, 10.67], [1.4, 1.91, 12.06], [4.18, 1.91, 12.06], [4.19, 5.87, 12.07], [1.39, 5.87, 12.07], [0.0, 7.89, 13.46], [0.0, 3.95, 13.46], [2.79, 5.95, 13.46], [2.79, 1.98, 13.46], [2.79, 7.84, 13.46], [2.79, 3.88, 13.46], [4.19, 5.87, 14.85], [1.39, 5.87, 14.85], [1.4, 1.91, 14.86], [4.18, 1.91, 14.86], [2.79, 3.93, 16.25], [2.79, 7.92, 16.25], [0.0, 1.98, 16.25], [0.0, 5.95, 16.25], [0.0, 3.88, 16.25], [0.0, 7.84, 16.25], [1.4, 1.91, 17.64], [4.18, 1.91, 17.64], [4.19, 5.87, 17.65], [1.39, 5.87, 17.65], [0.0, 7.89, 19.04], [0.0, 3.95, 19.04], [2.79, 5.95, 19.04], [2.79, 1.98, 19.04], [2.79, 7.84, 19.04], [2.79, 3.88, 19.04], [4.17, 5.89, 20.41], [1.39, 5.89, 20.49], [1.4, 1.9, 20.5], [4.17, 1.89, 20.41], [2.76, 3.92, 21.77], [2.82, 7.88, 21.75], [0.02, 2.0, 21.84], [0.02, 5.97, 21.85], [5.51, 3.87, 21.77], [0.01, 7.84, 21.86], [1.11, 2.02, 23.42], [4.02, 1.87, 23.1], [4.02, 5.94, 23.1], [1.11, 5.8, 23.41], [5.47, 7.86, 24.87], [5.39, 3.89, 24.75], [2.82, 5.8, 24.44], [2.82, 1.85, 24.44], [2.62, 7.9, 24.37], [2.75, 3.93, 24.42], [3.96, 5.91, 25.88], [4.0, 1.98, 25.87], [5.51, 7.88, 48.55], [4.38, 1.99, 49.22], [4.42, 5.89, 49.09], [0.02, 3.96, 48.51], [3.15, 5.88, 47.09], [1.79, 7.91, 47.01], [1.78, 3.93, 46.97], [3.18, 2.0, 47.06], [0.34, 3.92, 45.06], [4.54, 5.93, 45.06], [4.55, 1.96, 45.07], [0.37, 0.01, 45.01], [3.16, 1.95, 43.14], [1.77, 3.95, 43.1], [1.78, 7.92, 43.1], [3.16, 5.96, 43.06], [0.37, 7.9, 41.18], [4.56, 1.98, 41.14], [4.57, 5.94, 41.14], [0.37, 3.99, 41.11], [3.16, 5.93, 39.23], [1.77, 0.01, 39.19], [1.78, 3.97, 39.19], [3.16, 2.02, 39.15], [0.37, 3.96, 37.27], [4.56, 5.97, 37.24], [4.57, 2.0, 37.24], [0.37, 0.04, 37.2], [3.16, 1.99, 35.32], [1.77, 3.99, 35.28], [1.78, 0.03, 35.28], [3.16, 6.0, 35.24], [0.37, 0.01, 33.37], [4.56, 2.02, 33.33], [4.57, 5.99, 33.33], [0.37, 4.03, 33.29], [3.17, 5.96, 31.4], [1.77, 0.04, 31.38], [1.78, 4.01, 31.38], [3.15, 2.05, 31.34], [0.4, 3.97, 29.44], [4.59, 5.98, 29.42], [4.59, 2.04, 29.44], [0.39, 0.09, 29.37], [3.09, 2.02, 27.61], [1.62, 3.98, 27.35], [1.74, 0.08, 27.47], [3.0, 5.99, 27.59]], "largest_force_eV_per_A": 0.026}, "notes_on_the_results": {"warnings": ["BaSrTi₂O₆'s bare levels, and so the dipole, are those of its partly filled plane, and may be far from a real surface's. So may the line-up, where the crystals hardly bond.", "In r²SCAN's narrower gaps the two crystals' bands overlap, so charge that passes between them may make the offsets too small.", "The joined cell has rearranged, moving an atom of O in BaSrTi₂O₆ by 2.6 Å, and another search could end elsewhere."]}, "run_times": ["structure search with the learned potential PET-MAD and D3 (118 atoms): 374 s on 16 vCPUs (AMD EPYC).", "r²SCAN+rVV10 potentials and edges of a bulk crystal in our DFT code, 2 runs (4 to 10 atoms): 7 to 10 s each on 16 vCPUs (AMD EPYC, Intel Xeon).", "HSE06 band edges of a bulk crystal in our DFT code, 2 runs (4 to 10 atoms): 6 to 11 s each on 16 vCPUs (AMD EPYC).", "r²SCAN+rVV10 relaxation of a slab in our DFT code, 3 runs (48 to 118 atoms): 19 to 401 s each on 16 vCPUs (AMD EPYC, Intel Xeon).", "r²SCAN+rVV10 single point of a slab in our DFT code, 3 runs (48 to 118 atoms): 34 to 198 s each on 16 vCPUs (AMD EPYC, Intel Xeon)."]}